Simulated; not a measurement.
{"reaction": "HfCl4 + AlH(CH3)2 → HfHCl3 + Al(CH3)2Cl", "what": "Exchange of ligands in the gas: Cl on Hf changes places with H on the Al of AlH(CH3)2.", "about": "One reaction of two uncharged molecules in the gas. The first is a precursor for atomic layer or chemical vapour deposition, a fragment of one or the product of its earlier exchanges, and the other a co-reactant, etchant, by-product or radical that it may meet. Such reactions run where doses overlap, and are only analogues of those on a surface. The reaction was listed by rule, so the same pair may react faster in another way, and its molecules may never have been made. Each is taken as a monomer, though some, such as BH3 and many of Al's, dimerise. Formulas show which atoms are joined, and no multiple bonds.", "method": {"program": "PySCF 2.15.1, in Gaussian basis sets with density fitting. Elements beyond Kr have scalar-relativistic core potentials, and lighter ones no relativity.", "search": "The learned potential OrbMol-v2 searched each molecule's shapes, conformers and spins. It sought the path from random guesses with the bonds half made, and by drawing the free molecules together, and followed each saddle down on both sides. Isomers of one complex are taken to interconvert freely.", "structures": "The lowest few forms of each molecule and the lowest path's saddles were relaxed in ωB97X-D3(BJ), in def2-TZVP with def2-SVP on C and H. So were that path's intermediates, and the reactants' complex and the deepest one where the potential binds them by over 34 kJ/mol, in one whole spin. That functional also gave the harmonic vibrations (by finite differences), the dipoles, the Mayer bond orders and the Hirshfeld charges, whose free atoms are spherical, spin-restricted Hartree–Fock ones.", "energies": "Single points on those structures in def2-TZVPD, with no counterpoise correction. ωB97M-V is the main method, and each molecule has the spin that is lowest in it. Open shells are unrestricted, and so is a singlet saddle, pair's complex or molecule with a partly filled d shell, where ωB97X-D3(BJ) finds that lower. Those states were tested for stability only in that functional, from which the others start. The d⁰ molecules of Cr, Ru and Os were tested too, unless a doubt says otherwise, but are taken as open shells only where all four functionals prefer that by 8 kJ/mol or more, since exact exchange favours it. Other singlet molecules are restricted and untested. r²SCAN has no exact exchange, and usually puts barriers too low. Spin–orbit coupling is left out, but for the levels of free O, OH and halogen atoms, which are from separate first-order PBE0 runs in our DFT code.", "CCSD(T)": "On restricted Hartree–Fock orbitals with a frozen core, in def2-TZVPP, plus MP2's change on going to def2-QZVPP. It isn't extrapolated to a complete basis. Transition metals' outer s and p shells, and the d shells of Ga to Br and In to I, are correlated in these valence bases with no counterpoise correction, which overbinds their saddles and complexes (by up to 26 kJ/mol, or 39%, in a few tests in MP2).", "thermal_terms": "Ideal gases at 1 bar, of rigid rotors with unscaled harmonic vibrations, each in one conformer. The entropy of modes under about 100 cm⁻¹ is damped by Grimme's formula. All the methods share these terms.", "rates": "Transition-state theory from the free reactants over each saddle, with Eckart's tunnelling. That is in series with their meeting, as hard spheres 5 Å across, and with the products' parting, by detailed balance with such a meeting (or for a single product, with its falling apart at kT/h). They're forward rates, in the limit of high pressure, with any complex in a steady state. An error of 10 kJ/mol changes one eightfold at 300 °C. The shared entropies' error can be tenfold too, and isn't in the spread."}, "known_errors": ["Against measurements on small molecules, ωB97M-V missed three of our five marks. Its reaction enthalpies are off by 7 kJ/mol on average (8%) in 27 cases with no transition metal, which passed, and by 20 (24%) in 14 with one, which missed. Its 16 rates of abstraction are off threefold on average, which passed. Its 12 other rates are off twentyfold, and their changes between like cases by 106%, which missed. The worst are its only two of transition metals: Ti(NMe2)4 with NH3 is ten million times too slow, for no known reason, and Fe(CO)4 with H2, which changes spin, 20,000 times too fast. Its 20 activation energies are off by 7 kJ/mol (42%), which missed. In that order CCSD(T), which lacks that Ti case, is off by 6%, 16%, elevenfold, eightfold and 21%. Four more cases have no calculated rate. Nearly all the rates are of silanes and germanes, and none is of Mo, W, Ru, Rh or Ir, nor of an exchange between centres, a silylation, an addition to an oxo or a transfer of O.", "In 47 random cases with a rate, most of them small, a separate search from other random starts gave one over ten times higher in 1 (2%), by 300,000 times, and over ten times lower in 2.", "DFT refines only the potential's lowest saddle for a stage, unless that fails. "], "molecules": {"HfCl4": {"spin": "singlet", "reacting_bonds": ["Hf–Cl 2.31 Å, order 1.17"], "charges_e": ["Hf +0.66"], "dipole_D": 0.0, "symmetry_number": 12}, "AlH(CH3)2": {"spin": "singlet", "reacting_bonds": ["Al–H 1.59 Å, order 0.94"], "charges_e": ["Al +0.55"], "dipole_D": 0.75, "symmetry_number": 2}, "HfHCl3": {"spin": "singlet", "reacting_bonds": ["Hf–H 1.83 Å, order 0.98"], "charges_e": ["Hf +0.66"], "dipole_D": 0.1, "symmetry_number": 3}, "Al(CH3)2Cl": {"spin": "singlet", "reacting_bonds": ["Al–Cl 2.11 Å, order 1.14"], "charges_e": ["Al +0.58"], "dipole_D": 2.18, "symmetry_number": 2}}, "reaction_enthalpy_at_298_K_kJ_mol": {"ωB97M-V": 22.5, "PW6B95-D3(BJ)": 27.3, "PBE0-D3(BJ)": 27.0, "r²SCAN-D4": 28.6, "CCSD(T)": 27.4, "range": "6.1 kJ/mol, 23% of their mean size", "signs": "agree"}, "of_which_zero_point_kJ_mol": 1.4, "reaction_entropy_at_298_K_J_mol_K": 13.7, "ωB97M-V_reaction_free_energy_at_1_bar_kJ_mol": {"100 °C": 17.2, "200 °C": 15.6, "300 °C": 14.0, "400 °C": 12.4}, "paths": [{"whole_spin": "singlet", "tries": 64, "path": "The lowest found. A lower one may exist.", "stages": [{"no_barrier": "On the potential the free reactants can fall together into an intermediate with both the old and the new bonds with no barrier. ωB97X-D3(BJ) single points at 22 places on that approach, from +2 to -129 kJ/mol over those molecules in their lowest spins, show none over 4 kJ/mol, though one between two of them wouldn't show, and that functional and basis tend to bind more than ωB97M-V does."}, {"no_barrier": "On the potential the free products can fall together into an intermediate with both the old and the new bonds with no barrier. ωB97X-D3(BJ) single points at 26 places on that approach, from +1 to -161 kJ/mol over those molecules in their lowest spins, show none over 4 kJ/mol, though one between two of them wouldn't show, and that functional and basis tend to bind more than ωB97M-V does."}], "lowest_complexes_found": [{"what": "an intermediate with both the old and the new bonds", "enthalpy_over_the_free_reactants_at_298_K_kJ_mol": {"ωB97M-V": -94.3, "PW6B95-D3(BJ)": -103.4, "PBE0-D3(BJ)": -99.0, "r²SCAN-D4": -95.6, "range": "9.1 kJ/mol, 9% of their mean size", "signs": "agree"}, "entropy_at_298_K_J_mol_K": -174.7, "parting": ["Hf–Cl 2.63 Å, order 0.47", "Al–H 1.67 Å, order 0.50"], "forming": ["Hf–H 2.06 Å, order 0.44", "Al–Cl 2.24 Å, order 0.73"], "other_bonds_between_the_two": ["Hf–Al 2.76 Å, order 0.24", "Hf–C 2.63 Å, order 0.33"], "charge_on_the_first_reactants_atoms_e": -0.13}]}], "rates": {"no_saddle": "The methods enter only by the reaction's free energy, so their agreement says nothing of the rate's error.", "°C": [100, 200, 300, 400], "log10_rate_constant_cm3_per_molecule_and_s": {"ωB97M-V": [-12.0, -11.3, -10.8, -10.4], "PW6B95-D3(BJ)": [-12.7, -11.8, -11.2, -10.8], "PBE0-D3(BJ)": [-12.6, -11.8, -11.2, -10.8], "r²SCAN-D4": [-12.8, -11.9, -11.3, -10.9], "CCSD(T)": [-12.7, -11.8, -11.2, -10.8], "range": [0.8, 0.6, 0.5, 0.5]}, "ωB97M-V_log10_chance_per_collision": [-2.5, -1.8, -1.4, -1.1], "ωB97M-V_limited_at_300_°C_by": "the products' parting, so this is only a ceiling, and the need to line up can make the real rate far lower"}, "run_times": ["search over shapes, conformers and spins, with the learned potential OrbMol-v2, 4 runs (5 to 10 atoms): 14 to 28 s each on 4 vCPUs (AMD EPYC, Intel Xeon).", "ωB97X-D3(BJ) relaxations and vibrations, and single points in four functionals, in PySCF, 2 runs (5 atoms): 129 to 181 s each on 8 vCPUs (AMD EPYC).", "ωB97X-D3(BJ) relaxations and vibrations, and single points in four functionals, in PySCF, 2 runs (10 atoms): 106 to 141 s each on 4 vCPUs (AMD EPYC).", "search for a reaction's path, with the learned potential OrbMol-v2 (15 atoms): 396 s on 16 vCPUs (AMD EPYC).", "ωB97X-D3(BJ) single points along a path, in PySCF, 2 runs (15 atoms): 383 to 453 s each on 8 vCPUs (AMD EPYC, Intel Xeon).", "ωB97X-D3(BJ) relaxation of a complex, its vibrations, and single points in four functionals, in PySCF, 2 runs (15 atoms): 1,394 to 2,028 s each on 8 vCPUs (AMD EPYC, Intel Xeon).", "CCSD(T) in a triple-zeta basis, and MP2 in that and a quadruple-zeta one, in PySCF, 3 runs (5 to 10 atoms): 132 to 256 s each on 8 vCPUs (AMD EPYC).", "CCSD(T) in a triple-zeta basis, and MP2 in that and a quadruple-zeta one, in PySCF (10 atoms): 158 s on 4 vCPUs (AMD EPYC)."]}